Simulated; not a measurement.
{"formula": "Sc4RhPd2", "space_group": "R-3m", "property": "Bader charges", "method": {"name": "r²SCAN, with Bader's analysis of the density", "program": "our DFT code", "known_error": "In our tests on over 100 crystals, our DFT code's and VASP's mean charges of an element differed by 0.01 e in the median, and by about 0.3 e at most, in perchlorates, where our DFT code's match a calculation with all the electrons."}, "notes": ["A Bader charge is not an oxidation state: in a salt it's usually smaller, and in an alloy it also counts how the atoms share the space.", "Our own script averages the atoms' charges, and gives any maximum of the density on a bond between two like atoms of a non-metal or metalloid to those atoms.", "Electrons between the atoms, as in an electride, count as an atom's unless the density has a maximum there."], "structure": {"cell": {"a": 4.572, "c": 22.536}, "sites": [["Sc", "6c", 0, 0, 0.1247], ["Sc", "6c", 0, 0, 0.3756], ["Rh", "3a", 0, 0, 0], ["Pd", "6c", 0, 0, 0.2517]], "relaxed_in": "r²SCAN", "starting_structure": "a guess, made by putting other elements into a known structure and scaling its cell"}, "values": {"mean_charges_e": {"Sc": 1.53, "Rh": -1.75, "Pd": -2.18}, "mean_basin_volumes_Å3": {"Sc": 12.0, "Rh": 24.3, "Pd": 31.8}}, "ground_state": {"method": "r²SCAN", "program": "our DFT code", "energy_above_hull_meV_per_atom": 49, "magnetic_order": "none"}, "run_times": {"this_property": ["Our DFT code, r²SCAN single point with Bader charges (7 atoms, 864 k-points): 21 s on 4 vCPUs (AMD EPYC)."]}}